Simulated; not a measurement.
{"series": "Diffusion of Os along grain boundaries of Mo (bcc)", "what_changes": "the boundary", "about": "These values are gathered from the members' own records, and the series may have further members that aren't given here. A pair of members is compared in the methods that have both. The methods disagree on it if two put it in opposite orders, each by more than any stated margin, and it's otherwise too close to tell if one is within that margin. Signs are counted likewise. A percentage is null where the mean size is within the margin. Agreement between methods doesn't show that they're right.", "quantities": [{"quantity": "activation energy in the easiest direction, in eV", "methods_and_checks": ["r²SCAN forms and saddles in the DFT code, from a learned potential's search, with the other methods as single points on those structures, scaled to their own lattices. They're at 0 K, with one defect in a small periodic cell. Each activation energy counts from the lowest state in its own cell, so a boundary that binds the mover can have a higher one than the crystal and still carry more. H, B, C, N and O were made to travel only as interstitials. This sort missed its lab check, of activation energies in metals. Differences between guests in one metal were off by 0.41 eV, or 148% of their measured size. Differences between metals' self-diffusion were off by 0.50 eV, or 54% of their measured size. Most guests' measurements are of the triple product, which includes segregation, and were compared with the route's top over the guest in the perfect crystal. The median of three of our higher-energy boundaries stood for a polycrystal. Each was taken in its easiest direction, though a real polycrystal needs the harder ones too."], "members": [{"member": "Σ3 (112)[1-10] symmetric tilt boundary", "r²SCAN": 3.96, "PBEsol": 3.89, "RPBE": 3.6}, {"member": "Σ5 (310)[001] symmetric tilt boundary", "note": "For Os as an interstitial, or on a site beside an interstitial Mo atom, at the boundary: in its lowest form the two sides have sheared by 0.4 Å, which one defect couldn't do to a wide boundary, so its energy depends on the cell's coverage.", "r²SCAN": 2.53, "PBEsol": 2.4, "RPBE": 2.29}, {"member": "Σ3 (111)[1-10] symmetric tilt boundary", "r²SCAN": 2.38, "PBEsol": 2.44, "RPBE": 2.23}, {"member": "Σ9 (114)[1-10] symmetric tilt boundary", "r²SCAN": 2.56, "PBEsol": 2.5, "RPBE": 2.38}], "agreement": {"margin": 0.05, "all methods": {"on_each_member's_sign": {"agree": 4, "disagree": 0}, "on_each_pair's_order": {"agree": 4, "disagree": 0, "too_close_to_tell": 2}}, "PBEsol against r²SCAN": {"on_each_member's_sign": {"agree": 4, "disagree": 0}, "on_each_pair's_order": {"agree": 4, "disagree": 0, "too_close_to_tell": 2}, "mean_difference": -0.05, "mean_absolute_difference_as_percent_of_the_mean_size": 2.8, "mean_absolute_difference_in_changes_between_members_as_percent_of_their_mean_size": 12.2}, "RPBE against r²SCAN": {"on_each_member's_sign": {"agree": 4, "disagree": 0}, "on_each_pair's_order": {"agree": 5, "disagree": 0, "too_close_to_tell": 1}, "mean_difference": -0.232, "mean_absolute_difference_as_percent_of_the_mean_size": 8.1, "mean_absolute_difference_in_changes_between_members_as_percent_of_their_mean_size": 14.5}}}, {"quantity": "segregation energy of the lowest state, in eV (negative where it's bound)", "methods_and_checks": ["r²SCAN forms and saddles in the DFT code, from a learned potential's search, with the other methods as single points on those structures, scaled to their own lattices. They're at 0 K, with one defect in a small periodic cell. Each activation energy counts from the lowest state in its own cell, so a boundary that binds the mover can have a higher one than the crystal and still carry more. H, B, C, N and O were made to travel only as interstitials. This sort missed its lab check, of activation energies in metals. Differences between guests in one metal were off by 0.41 eV, or 148% of their measured size. Differences between metals' self-diffusion were off by 0.50 eV, or 54% of their measured size. Most guests' measurements are of the triple product, which includes segregation, and were compared with the route's top over the guest in the perfect crystal. The median of three of our higher-energy boundaries stood for a polycrystal. Each was taken in its easiest direction, though a real polycrystal needs the harder ones too."], "members": [{"member": "Σ3 (112)[1-10] symmetric tilt boundary", "r²SCAN": -0.39, "PBEsol": -0.39, "RPBE": -0.38}, {"member": "Σ5 (310)[001] symmetric tilt boundary", "note": "For Os as an interstitial, or on a site beside an interstitial Mo atom, at the boundary: in its lowest form the two sides have sheared by 0.4 Å, which one defect couldn't do to a wide boundary, so its energy depends on the cell's coverage.", "r²SCAN": -0.56, "PBEsol": -0.55, "RPBE": -0.55}, {"member": "Σ3 (111)[1-10] symmetric tilt boundary", "r²SCAN": -1.08, "PBEsol": -1.03, "RPBE": -1.02}, {"member": "Σ9 (114)[1-10] symmetric tilt boundary", "r²SCAN": -1.15, "PBEsol": -1.1, "RPBE": -1.08}], "agreement": {"margin": 0.05, "all methods": {"on_each_member's_sign": {"agree": 4, "disagree": 0}, "on_each_pair's_order": {"agree": 6, "disagree": 0}}, "PBEsol against r²SCAN": {"on_each_member's_sign": {"agree": 4, "disagree": 0}, "on_each_pair's_order": {"agree": 6, "disagree": 0}, "mean_difference": 0.0275, "mean_absolute_difference_as_percent_of_the_mean_size": 3.5, "mean_absolute_difference_in_changes_between_members_as_percent_of_their_mean_size": 6.8}, "RPBE against r²SCAN": {"on_each_member's_sign": {"agree": 4, "disagree": 0}, "on_each_pair's_order": {"agree": 6, "disagree": 0}, "mean_difference": 0.0375, "mean_absolute_difference_as_percent_of_the_mean_size": 4.7, "mean_absolute_difference_in_changes_between_members_as_percent_of_their_mean_size": 8.2}}}, {"quantity": "activation energy in the easiest direction less the perfect crystal's, in eV", "methods_and_checks": ["r²SCAN forms and saddles in the DFT code, from a learned potential's search, with the other methods as single points on those structures, scaled to their own lattices. They're at 0 K, with one defect in a small periodic cell. Each activation energy counts from the lowest state in its own cell, so a boundary that binds the mover can have a higher one than the crystal and still carry more. H, B, C, N and O were made to travel only as interstitials. This sort missed its lab check, of activation energies in metals. Differences between guests in one metal were off by 0.41 eV, or 148% of their measured size. Differences between metals' self-diffusion were off by 0.50 eV, or 54% of their measured size. Most guests' measurements are of the triple product, which includes segregation, and were compared with the route's top over the guest in the perfect crystal. The median of three of our higher-energy boundaries stood for a polycrystal. Each was taken in its easiest direction, though a real polycrystal needs the harder ones too."], "members": [{"member": "Σ3 (112)[1-10] symmetric tilt boundary", "r²SCAN": -0.18, "PBEsol": -0.01, "RPBE": -0.02}, {"member": "Σ5 (310)[001] symmetric tilt boundary", "note": "For Os as an interstitial, or on a site beside an interstitial Mo atom, at the boundary: in its lowest form the two sides have sheared by 0.4 Å, which one defect couldn't do to a wide boundary, so its energy depends on the cell's coverage.", "r²SCAN": -1.61, "PBEsol": -1.51, "RPBE": -1.34}, {"member": "Σ3 (111)[1-10] symmetric tilt boundary", "r²SCAN": -1.75, "PBEsol": -1.47, "RPBE": -1.4}, {"member": "Σ9 (114)[1-10] symmetric tilt boundary", "r²SCAN": -1.58, "PBEsol": -1.41, "RPBE": -1.25}], "agreement": {"margin": 0.05, "all methods": {"on_each_member's_sign": {"agree": 3, "disagree": 0, "too_close_to_tell": 1}, "on_each_pair's_order": {"agree": 4, "disagree": 0, "too_close_to_tell": 2}}, "PBEsol against r²SCAN": {"on_each_member's_sign": {"agree": 3, "disagree": 0, "too_close_to_tell": 1}, "on_each_pair's_order": {"agree": 4, "disagree": 0, "too_close_to_tell": 2}, "mean_difference": 0.18, "mean_absolute_difference_as_percent_of_the_mean_size": 14.1, "mean_absolute_difference_in_changes_between_members_as_percent_of_their_mean_size": 11.4}, "RPBE against r²SCAN": {"on_each_member's_sign": {"agree": 3, "disagree": 0, "too_close_to_tell": 1}, "on_each_pair's_order": {"agree": 5, "disagree": 0, "too_close_to_tell": 1}, "mean_difference": 0.278, "mean_absolute_difference_as_percent_of_the_mean_size": 21.7, "mean_absolute_difference_in_changes_between_members_as_percent_of_their_mean_size": 13.3}}}, {"quantity": "activation energy of that mover's dilute flux in the easiest direction less the perfect crystal's, in eV (with the segregation energy counted)", "methods_and_checks": ["r²SCAN forms and saddles in the DFT code, from a learned potential's search, with the other methods as single points on those structures, scaled to their own lattices. They're at 0 K, with one defect in a small periodic cell. Each activation energy counts from the lowest state in its own cell, so a boundary that binds the mover can have a higher one than the crystal and still carry more. H, B, C, N and O were made to travel only as interstitials. This sort missed its lab check, of activation energies in metals. Differences between guests in one metal were off by 0.41 eV, or 148% of their measured size. Differences between metals' self-diffusion were off by 0.50 eV, or 54% of their measured size. Most guests' measurements are of the triple product, which includes segregation, and were compared with the route's top over the guest in the perfect crystal. The median of three of our higher-energy boundaries stood for a polycrystal. Each was taken in its easiest direction, though a real polycrystal needs the harder ones too."], "members": [{"member": "Σ3 (112)[1-10] symmetric tilt boundary", "r²SCAN": -0.57, "PBEsol": -0.4, "RPBE": -0.41}, {"member": "Σ5 (310)[001] symmetric tilt boundary", "note": "For Os as an interstitial, or on a site beside an interstitial Mo atom, at the boundary: in its lowest form the two sides have sheared by 0.4 Å, which one defect couldn't do to a wide boundary, so its energy depends on the cell's coverage.", "r²SCAN": -2.17, "PBEsol": -2.06, "RPBE": -1.89}, {"member": "Σ3 (111)[1-10] symmetric tilt boundary", "r²SCAN": -2.84, "PBEsol": -2.5, "RPBE": -2.42}, {"member": "Σ9 (114)[1-10] symmetric tilt boundary", "r²SCAN": -2.73, "PBEsol": -2.51, "RPBE": -2.33}], "agreement": {"margin": 0.05, "all methods": {"on_each_member's_sign": {"agree": 4, "disagree": 0}, "on_each_pair's_order": {"agree": 5, "disagree": 0, "too_close_to_tell": 1}}, "PBEsol against r²SCAN": {"on_each_member's_sign": {"agree": 4, "disagree": 0}, "on_each_pair's_order": {"agree": 5, "disagree": 0, "too_close_to_tell": 1}, "mean_difference": 0.21, "mean_absolute_difference_as_percent_of_the_mean_size": 10.1, "mean_absolute_difference_in_changes_between_members_as_percent_of_their_mean_size": 10.0}, "RPBE against r²SCAN": {"on_each_member's_sign": {"agree": 4, "disagree": 0}, "on_each_pair's_order": {"agree": 6, "disagree": 0}, "mean_difference": 0.315, "mean_absolute_difference_as_percent_of_the_mean_size": 15.2, "mean_absolute_difference_in_changes_between_members_as_percent_of_their_mean_size": 12.2}}}]}